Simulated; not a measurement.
{"material": "Fm-3m BaTe(100) on Pca2₁ HfO₂(100)", "family": "junctions of semiconductors and insulators", "design": {"substrate": "HfO2 Pca2_1", "film": "BaTe", "fit": 1}, "method": "One abrupt interface between two stoichiometric slabs in vacuum, at 0 K, with the film strained to the substrate. Indices are on the axes of each space group's standard setting. Each crystal was relaxed beforehand in r²SCAN+rVV10 in VASP. The learned potential PET-MAD ranked its faces and endings, and with D3 chose the arrangement, and but for magnetic metals and some other magnets set the film's thinning and inner displacements and each slab's far face, which DFT holds as they are. r²SCAN+rVV10 in our DFT code (PAW, 480 eV, dipole correction) relaxed up to 6 Å on each side of the interface, and the same atoms of each slab alone, for up to three pairs of endings. The values are those of the pair with the highest work of separation less the cost of its two cuts, which is the potential's less what the bare slabs gain in DFT. Band edges are those of the unstrained bulk crystals in HSE06, plus any spin–orbit shift from r²SCAN in VASP, lined up by the atoms' potentials in each slab's middle, and followed to the interface along any field there.", "check_against_measurements": {"summary": "The valence offsets were compared with published measurements on 103 pairs, whatever face was measured, and the conduction offsets on 40, many of them derived from measured gaps. They were 0.91 and 0.93 eV off (root mean square). Half of the valence offsets were within 0.38 eV, but 19 missed by over 1 eV, and the worst by 3.9 eV. Sorted afterwards, those with a face that is said to be made neutral by a partly filled plane, or with a warning of a field, did no better than predicting no change, and those with a gap of over 6 eV were about 1.2 eV off. The work and the dipole are unchecked. About a fifth of the library was added after this comparison: most of its magnets, ordered alloys and semimetals, every crystal of over 24 atoms, and those with Pr, Nd or a noble gas.", "properties": {"valence offset": {"bar": "missed, with a mean error in a change of 0.92 eV, against a bar of 0.35 and 1.76 for predicting no change", "least_change_taken_as_resolved": "0.95 eV"}, "conduction offset": {"bar": "missed, with a mean error in a change of 0.70 eV, against a bar of 0.35 and 1.42 for predicting no change", "least_change_taken_as_resolved": "0.95 eV"}}}, "known_limit": "Our DFT code often warns that a k-mesh, which is shifted off Γ, lacks the crystal's symmetry. For 107 bulk crystals with that warning, the HSE06 gaps were within 0.1 eV of VASP's. Its effect on the slabs is untested.", "warnings": ["Nothing tests how far the two crystals would react in time, or whether this interface could be grown. Other faces, endings or oxygen contents can give very different values."], "caution": "Some of these results are doubtful; see the notes after them.", "substrate": {"formula": "HfO2", "space_group": "Pca2_1", "lattice_lengths_A": [5.223, 5.015, 5.037], "face": "(100)", "cells_in_the_ending": 1, "outer_planes_before_relaxing": "O, O at 0.5 Å, Hf at 1.1 Å, Hf at 1.4 Å (the cut goes through a plane of O₂, and leaves it partly filled, with O)", "on_the_relaxed_bare_face": "each element's outermost atom lies at a depth of 0.0 Å for O and 0.9 Å for Hf", "hse06_gap_eV": 6.04, "r2scan_rvv10_gap_without_spin_orbit_coupling_eV": 4.95, "spin_orbit_coupling_included": true, "bare_ionisation_energy_eV": 8.8, "bare_electron_affinity_eV": 2.76}, "film": {"formula": "BaTe", "space_group": "Fm-3m", "lattice_lengths_A": [7.02, 7.02, 7.02], "face": "(100)", "cells_in_the_ending": 1, "outer_planes_before_relaxing": "BaTe, BaTe at 3.5 Å", "on_the_relaxed_bare_face": "each element's outermost atom lies at a depth of 0.0 Å for Te and 0.1 Å for Ba", "note": "The lattice lengths are the unstrained crystal's, and the bare levels the strained film's.", "hse06_gap_eV": 2.04, "r2scan_rvv10_gap_without_spin_orbit_coupling_eV": 1.92, "spin_orbit_coupling_included": true, "bare_ionisation_energy_eV": 4.6, "bare_electron_affinity_eV": 2.56}, "fit": "1 cell of BaTe(100) on 1 of HfO₂(100), with [01-1] along [010], in 25.3 Å² and 54 atoms; the film is strained by +1.5% and +1.0% in the plane and −0.1% along its normal", "values": {"valence_offset_eV": 3.13, "conduction_offset_eV": -0.86, "work_of_separation_J_per_m2": 0.86, "shortest_distance_across_A": 2.8, "interface_dipole_eV": -1.07, "alignment": "straddling (type I), with the lower conduction edge in BaTe and the higher valence edge in BaTe"}, "standard_errors": {}, "definitions": {"valence_offset_eV": "The film's valence edge less the substrate's.", "conduction_offset_eV": "The film's conduction edge less the substrate's.", "work_of_separation_J_per_m2": "The energy to part the interface into two relaxed slabs, with the film still strained.", "shortest_distance_across_A": "The shortest distance between an atom of the substrate and one of the film.", "interface_dipole_eV": "How far joining raises the film's levels against the substrate's, from where a common vacuum level puts them."}, "search": ["the learned potential PET-MAD, with D3's dispersion, relaxed 32 placings, and has a work of separation of 0.94 J/m² for this one", "HfO₂ ends, before relaxing and in one cell of its face, in O, O at 0.5 Å, Hf at 1.1 Å, Hf at 1.4 Å (the cut goes through a plane of O₂, and leaves it partly filled, with O)", "BaTe ends, before relaxing and in one cell of its face, in BaTe, BaTe at 3.5 Å"], "other_endings": [], "bonding": "shortest distance across 2.80 Å (Ba–O, the film's atom first); contacts within 1.17 times their covalent radii and 0.7 Å of both atoms' shortest: Ba–O 7.9 per nm² at 2.80–2.91 Å, Te–Hf 4.0 per nm² at 3.04 Å", "structure": {"cell_A": [[5.015, 0.0, 0.0], [0.0, 5.037, 0.0], [0.0, 0.0, 51.2]], "symbols": "O O Hf Hf O O O O Hf Hf O O O O Hf Hf O O O O Hf Hf O O O O Hf Hf O O O O Hf Hf O O O O Hf Hf O O Ba Te Ba Te Ba Te Ba Te Ba Te Ba Te", "substrate_atoms": 42, "positions_from_the_learned_potential_A": [[0.01, 3.82, 6.7], [2.46, 1.13, 6.88], [1.2, 2.53, 7.63], [3.79, 4.99, 7.81], [2.72, 3.43, 8.5], [0.08, 1.29, 8.75], [0.11, 3.79, 9.29], [2.74, 0.84, 9.62], [3.82, 2.52, 10.22], [1.18, 5.01, 10.55], [2.18, 3.27, 11.12], [4.83, 1.26, 11.54], [4.82, 3.77, 11.84], [2.15, 0.69, 12.33], [1.17, 2.52, 12.85], [3.85, 0.0, 13.19], [2.87, 3.21, 13.71], [0.2, 1.26, 14.25], [0.2, 3.78, 14.41], [2.87, 0.69, 14.94], [3.85, 2.52, 15.46], [1.17, 0.0, 15.8], [2.15, 3.21, 16.32], [4.81, 1.26, 16.86], [4.81, 3.78, 17.02], [2.15, 0.69, 17.55], [1.17, 2.52, 18.07], [3.85, 0.0, 18.41], [2.87, 3.21, 18.93], [0.17, 1.26, 19.41], [0.18, 3.81, 19.81], [2.82, 0.75, 20.18], [3.8, 2.48, 20.68], [1.18, 0.05, 21.11], [2.33, 3.43, 21.67], [0.1, 1.56, 21.91], [0.02, 4.12, 22.8], [2.49, 0.93, 22.92], [1.31, 2.56, 23.35], [3.83, 0.07, 24.07], [2.51, 3.59, 24.57], [0.13, 1.57, 24.64], [3.82, 0.02, 44.43], [1.31, 2.54, 44.5], [1.31, 2.54, 41.04], [3.81, 0.02, 41.02], [3.81, 0.01, 37.53], [1.3, 2.53, 37.53], [1.3, 2.53, 34.02], [3.81, 0.01, 34.02], [3.81, 0.02, 30.52], [1.3, 2.54, 30.55], [1.31, 2.54, 26.96], [3.81, 0.02, 27.14]], "relaxed_positions_A": [[0.01, 3.82, 6.7], [2.46, 1.13, 6.88], [1.2, 2.53, 7.63], [3.79, 4.99, 7.81], [2.72, 3.43, 8.5], [0.08, 1.29, 8.75], [0.11, 3.79, 9.29], [2.74, 0.84, 9.62], [3.82, 2.52, 10.22], [1.18, 5.01, 10.55], [2.18, 3.27, 11.12], [4.83, 1.26, 11.54], [4.82, 3.77, 11.84], [2.15, 0.69, 12.33], [1.17, 2.52, 12.85], [3.85, 0.0, 13.19], [2.87, 3.21, 13.71], [0.2, 1.26, 14.25], [0.2, 3.78, 14.41], [2.87, 0.69, 14.94], [3.85, 2.52, 15.46], [1.17, 0.0, 15.8], [2.15, 3.21, 16.32], [4.81, 1.26, 16.86], [4.81, 3.78, 17.02], [2.15, 0.69, 17.55], [1.17, 2.52, 18.07], [3.85, 0.0, 18.41], [2.87, 3.21, 18.93], [0.18, 1.26, 19.38], [0.18, 3.81, 19.8], [2.83, 0.74, 20.17], [3.82, 2.47, 20.69], [1.21, 0.03, 21.13], [2.33, 3.4, 21.65], [0.11, 1.55, 21.89], [0.02, 4.1, 22.8], [2.49, 0.9, 22.91], [1.31, 2.54, 23.36], [3.83, 0.05, 24.08], [2.52, 3.56, 24.54], [0.12, 1.55, 24.62], [3.81, 0.01, 44.44], [1.3, 2.53, 44.52], [1.31, 2.53, 41.06], [3.81, 0.01, 41.04], [3.81, 0.01, 37.54], [1.3, 2.53, 37.54], [1.3, 2.53, 34.04], [3.81, 0.01, 34.04], [3.81, 0.01, 30.56], [1.3, 2.53, 30.52], [1.3, 2.52, 26.97], [3.81, -0.0, 27.12]], "largest_force_eV_per_A": 0.043}, "notes_on_the_results": {"warnings": ["HfO₂'s bare levels, and so the dipole, are those of its partly filled plane, and may be far from a real surface's. So may the line-up, where the crystals hardly bond."]}, "run_times": ["structure search with the learned potential PET-MAD and D3 (54 atoms): 156 s on 16 vCPUs (AMD EPYC).", "r²SCAN+rVV10 potentials and edges of a bulk crystal in our DFT code, 2 runs (2 to 12 atoms): 9 to 10 s each on 16 vCPUs (AMD EPYC, Intel Xeon).", "HSE06 band edges of a bulk crystal in our DFT code, 2 runs (2 to 12 atoms): 9 to 11 s each on 16 vCPUs (AMD EPYC).", "r²SCAN+rVV10 relaxation of a slab in our DFT code, 3 runs (12 to 54 atoms): 16 to 385 s each on 16 vCPUs (Intel Xeon).", "r²SCAN+rVV10 single point of a slab in our DFT code, 3 runs (12 to 54 atoms): 8 to 63 s each on 16 vCPUs (Intel Xeon)."]}